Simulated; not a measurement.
{"material": "Pm-3m TiRu(110) on P2/c ScNbO₄(110)", "family": "metals on semiconductors and insulators", "design": {"substrate": "ScNbO4", "film": "TiRu", "fit": 1}, "method": "One abrupt interface between two stoichiometric slabs in vacuum, at 0 K, with the film strained to the substrate. Indices are on the axes of each space group's standard setting. Each crystal was relaxed beforehand in r²SCAN+rVV10 in VASP. The learned potential PET-MAD ranked its faces and endings, and with D3 chose the arrangement, and but for magnetic metals and some other magnets set the film's thinning and inner displacements and each slab's far face, which DFT holds as they are. r²SCAN+rVV10 in our DFT code (PAW, 480 eV, dipole correction) relaxed up to 6 Å on each side of the interface, and the same atoms of each slab alone, for up to three pairs of endings. The values are those of the pair with the highest work of separation less the cost of its two cuts, which is the potential's less what the bare slabs gain in DFT. Band edges are those of the unstrained bulk crystals in HSE06, plus any spin–orbit shift from r²SCAN in VASP, lined up by the atoms' potentials in each slab's middle, and followed to the interface along any field there.", "check_against_measurements": {"summary": "The barriers were compared with published measurements on 249 pairs, whatever face was measured and with a pair's two barriers related by its measured gap, and were 0.45 eV off for electrons and 0.53 for holes (root mean square), with the largest misses on wide gaps. Their differences between two substrates under one metal beat predicting none, though for electrons only narrowly without the gaps of over 5 eV, but those between two metals on one substrate didn't: they were 0.44 eV off against 0.38, though 70% of those measured at 0.2 eV or more had the right sign. The works were compared with those of 62 pairs, mostly from liquid drops on ceramics or glass and then raised by 28% (the median by which the solid metals' calculated surface energies exceed their liquids' measured surface tensions), and were 0.76 J/m² too high on average, most of all on nitrides, SiC and diamond, and their differences were worse than predicting none (1.04 against 0.54 J/m²). The dipole is unchecked. Where two metals' barriers were calculated to differ by 0.65 eV or more, the measured difference was typically a third of that, so a ranking of metals is the calculation's, and may not hold in real contacts. The 25 electron barriers that were calculated at 0.6 eV or less, with 1.5 eV or more for holes, were 0.5 eV too low on average. About a fifth of the library was added after this comparison: most of its magnets, ordered alloys and semimetals, every crystal of over 24 atoms, and those with Pr, Nd or a noble gas. Eleven electron barriers with those metals, seven of them Cr's, were then 0.77 eV off, or 0.43 without Cr on BN, which was 2.2 eV too low. Three more were stopped unfinished.", "properties": {"electron barrier": {"bar": "missed, with an error in a change of substrate of 0.63 eV, against a bar of 0.40 and 1.31 for predicting no change", "least_change_taken_as_resolved": "0.65 eV"}, "hole barrier": {"bar": "missed, with an error in a change of substrate of 0.80 eV, against a bar of 0.40 and 1.71 for predicting no change", "least_change_taken_as_resolved": "0.8 eV"}}, "failed": {"a barrier's change between two metals on one substrate": "an error of 0.44 eV, against a bar of 0.40 and 0.38 for predicting no change", "work of separation": "an error in a change of 1.04 J/m², against a bar of 0.45 and 0.54 for predicting no change"}}, "known_limit": "Against measurements of liquid metals on crystals with a gap, this method's works of separation did worse than predicting no change. They are those of ideal, clean faces, and can be many times the measured ones, above all on diamond, SiC and nitrides.", "warnings": ["Nothing tests how far the two crystals would react in time, or whether this interface could be grown. Other faces, endings or oxygen contents can give very different values."], "caution": "Some of these results are doubtful; see the notes after them.", "substrate": {"formula": "ScNbO4", "space_group": "P2/c", "lattice_lengths_A": [4.818, 5.673, 5.089], "face": "(110)", "cells_in_the_ending": 1, "outer_planes_before_relaxing": "ScNbO₂, O₂ at 0.8 Å, O₂ at 2.0 Å, ScNbO₂ at 2.7 Å", "on_the_relaxed_bare_face": "each element's outermost atom lies at a depth of 0.0 Å for O, 0.6 Å for Sc and 0.7 Å for Nb", "hse06_gap_eV": 5.14, "r2scan_rvv10_gap_without_spin_orbit_coupling_eV": 4.0, "spin_orbit_coupling_included": true, "bare_ionisation_energy_eV": 8.0, "bare_electron_affinity_eV": 2.87}, "film": {"formula": "TiRu", "space_group": "Pm-3m", "lattice_lengths_A": [3.064, 3.064, 3.064], "face": "(110)", "cells_in_the_ending": 1, "outer_planes_before_relaxing": "TiRu, TiRu at 2.2 Å", "on_the_relaxed_bare_face": "each element's outermost atom lies at a depth of 0.0 Å for Ti and 0.2 Å for Ru", "note": "The lattice lengths are the unstrained crystal's, and the bare levels the strained film's.", "bare_work_function_eV": 4.72}, "fit": "3 cells of TiRu(110) on 1 of ScNbO₄(110), with [1-11] along [001], in 37.9 Å² and 96 atoms; the film is strained by −0.7% and −4.2% in the plane and +1.9% along its normal", "values": {"electron_barrier_eV": 0.84, "hole_barrier_eV": 4.3, "work_of_separation_J_per_m2": 1.99, "shortest_distance_across_A": 1.97, "interface_dipole_eV": 1.02}, "standard_errors": {}, "definitions": {"electron_barrier_eV": "The substrate's conduction edge less the Fermi level.", "hole_barrier_eV": "The Fermi level less the substrate's valence edge.", "work_of_separation_J_per_m2": "The energy to part the interface into two relaxed slabs, with the film still strained.", "shortest_distance_across_A": "The shortest distance between an atom of the substrate and one of the film.", "interface_dipole_eV": "How far joining raises the film's levels against the substrate's, from where a common vacuum level puts them."}, "search": ["the learned potential PET-MAD, with D3's dispersion, relaxed 32 placings, and has a work of separation of 2.28 J/m² for this one", "ScNbO₄ ends, before relaxing and in one cell of its face, in ScNbO₂, O₂ at 0.8 Å, O₂ at 2.0 Å, ScNbO₂ at 2.7 Å", "TiRu ends, before relaxing and in one cell of its face, in TiRu, TiRu at 2.2 Å"], "other_endings": [], "bonding": "shortest distance across 1.97 Å (Ti–O, the film's atom first); contacts within 1.17 times their covalent radii and 0.7 Å of both atoms' shortest: Ti–O 10.6 per nm² at 1.97–2.05 Å, Ru–O 5.3 per nm² at 2.15–2.33 Å, Ti–Nb 2.6 per nm² at 2.63 Å, Ru–Sc 2.6 per nm² at 2.69 Å, Ru–Nb 2.6 per nm² at 3.02 Å", "structure": {"cell_A": [[5.089, 0.0, 0.0], [-0.096, 7.442, 0.0], [0.0, 0.0, 44.8]], "symbols": "O O Sc Nb O O O O Nb Sc O O O O Sc Nb O O O O Nb Sc O O O O Sc Nb O O O O Nb Sc O O O O Sc Nb O O O O Nb Sc O O O O Sc Nb O O O O Nb Sc O O Ti Ru Ti Ru Ti Ru Ti Ru Ti Ru Ti Ru Ti Ru Ti Ru Ti Ru Ti Ru Ti Ru Ti Ru Ti Ru Ti Ru Ti Ru Ti Ru Ti Ru Ti Ru", "substrate_atoms": 60, "positions_from_the_learned_potential_A": [[4.31, 4.29, 7.22], [3.83, 0.84, 7.16], [4.08, 6.29, 7.8], [3.82, 2.58, 7.89], [2.1, 2.98, 8.28], [0.76, 6.88, 8.39], [4.71, 2.3, 9.53], [3.1, 5.98, 9.53], [1.43, 6.91, 10.11], [1.4, 3.16, 10.16], [2.26, 1.18, 10.36], [0.5, 4.99, 10.39], [4.89, 7.29, 11.18], [3.15, 3.67, 11.23], [3.98, 1.62, 11.45], [3.97, 5.34, 11.46], [2.36, 6.35, 11.97], [0.61, 2.64, 12.09], [4.73, 5.28, 13.17], [3.02, 1.58, 13.27], [1.42, 2.6, 13.78], [1.37, 6.32, 13.78], [2.19, 4.3, 14.0], [0.48, 0.67, 14.04], [4.9, 2.95, 14.87], [3.09, 6.76, 14.91], [3.91, 4.74, 15.13], [3.96, 1.01, 15.13], [2.36, 2.04, 15.65], [0.55, 5.78, 15.74], [4.73, 0.96, 16.84], [2.93, 4.7, 16.94], [1.32, 5.72, 17.45], [1.37, 2.0, 17.46], [2.09, 7.42, 17.68], [0.38, 3.79, 17.71], [4.8, 6.06, 18.55], [3.09, 2.43, 18.58], [3.91, 0.42, 18.8], [3.86, 4.13, 18.8], [2.26, 5.16, 19.32], [0.55, 1.45, 19.41], [4.56, 4.09, 20.57], [2.92, 0.27, 20.62], [1.39, 1.46, 21.07], [1.15, 5.2, 21.03], [2.05, 3.19, 21.41], [0.19, 7.02, 21.21], [4.91, 1.77, 22.3], [2.54, 5.55, 22.62], [3.8, 3.58, 22.65], [3.79, 7.12, 22.44], [2.28, 0.83, 22.82], [4.99, 5.27, 22.93], [4.34, 0.17, 24.23], [2.45, 3.24, 24.27], [1.31, 4.8, 24.29], [0.97, 1.47, 24.19], [1.71, 7.01, 25.2], [5.04, 3.29, 24.48], [-0.08, 6.82, 37.64], [4.22, 1.86, 37.46], [3.39, 0.62, 35.45], [0.85, 0.62, 35.38], [-0.08, 6.82, 33.21], [4.22, 1.86, 33.18], [3.37, 0.64, 31.0], [0.83, 0.63, 31.02], [4.95, 6.86, 28.83], [4.2, 1.88, 28.78], [3.51, 0.42, 26.03], [0.8, 0.67, 26.79], [1.68, 1.86, 37.64], [0.8, 4.34, 37.46], [-0.03, 3.1, 35.45], [2.51, 3.1, 35.38], [1.68, 1.86, 33.21], [0.8, 4.34, 33.18], [-0.03, 3.08, 30.99], [2.51, 3.09, 31.01], [1.71, 1.86, 28.71], [0.83, 4.31, 28.82], [4.96, 3.17, 26.44], [2.49, 3.13, 26.51], [3.34, 4.34, 37.64], [2.46, 6.82, 37.46], [1.63, 5.58, 35.45], [4.17, 5.58, 35.38], [3.34, 4.34, 33.21], [2.46, 6.82, 33.18], [1.64, 5.58, 31.0], [4.18, 5.57, 31.02], [3.36, 4.31, 28.79], [2.45, 6.83, 28.87], [1.66, 5.69, 26.72], [4.21, 5.6, 26.82]], "relaxed_positions_A": [[4.31, 4.29, 7.22], [3.83, 0.84, 7.16], [4.08, 6.29, 7.8], [3.82, 2.58, 7.89], [2.1, 2.98, 8.28], [0.76, 6.88, 8.39], [4.71, 2.3, 9.53], [3.1, 5.98, 9.53], [1.43, 6.91, 10.11], [1.4, 3.16, 10.16], [2.26, 1.18, 10.36], [0.5, 4.99, 10.39], [4.89, 7.29, 11.18], [3.15, 3.67, 11.23], [3.98, 1.62, 11.45], [3.97, 5.34, 11.46], [2.36, 6.35, 11.97], [0.61, 2.64, 12.09], [4.73, 5.28, 13.17], [3.02, 1.58, 13.27], [1.42, 2.6, 13.78], [1.37, 6.32, 13.78], [2.19, 4.3, 14.0], [0.48, 0.67, 14.04], [4.9, 2.95, 14.87], [3.09, 6.76, 14.91], [3.91, 4.74, 15.13], [3.96, 1.01, 15.13], [2.36, 2.04, 15.65], [0.55, 5.78, 15.74], [4.73, 0.96, 16.84], [2.93, 4.7, 16.94], [1.32, 5.72, 17.45], [1.37, 2.0, 17.46], [2.09, 7.42, 17.68], [0.38, 3.79, 17.71], [4.8, 6.06, 18.55], [3.09, 2.43, 18.58], [3.91, 0.42, 18.8], [3.86, 4.13, 18.8], [2.26, 5.16, 19.32], [0.55, 1.45, 19.41], [4.57, 4.1, 20.55], [2.93, 0.26, 20.6], [1.4, 1.43, 21.09], [1.17, 5.2, 21.06], [2.06, 3.17, 21.4], [0.21, 7.0, 21.22], [4.91, 1.76, 22.3], [2.54, 5.54, 22.64], [3.81, 3.55, 22.66], [3.8, 7.11, 22.49], [2.27, 0.81, 22.82], [4.98, 5.26, 22.95], [4.32, 0.17, 24.25], [2.45, 3.2, 24.24], [1.31, 4.75, 24.28], [0.98, 1.45, 24.22], [1.72, 7.09, 25.23], [5.04, 3.27, 24.51], [-0.07, 6.85, 37.67], [4.24, 1.88, 37.48], [3.4, 0.65, 35.47], [0.86, 0.64, 35.41], [-0.07, 6.85, 33.23], [4.23, 1.88, 33.21], [3.39, 0.65, 31.01], [0.85, 0.65, 31.04], [4.99, 6.87, 28.83], [4.22, 1.9, 28.82], [3.5, 0.46, 26.11], [0.79, 0.7, 26.8], [1.69, 1.89, 37.67], [0.81, 4.36, 37.48], [-0.02, 3.13, 35.47], [2.52, 3.12, 35.41], [1.69, 1.89, 33.23], [0.81, 4.36, 33.21], [-0.02, 3.11, 30.99], [2.52, 3.12, 31.04], [1.72, 1.88, 28.74], [0.83, 4.34, 28.85], [4.98, 3.16, 26.47], [2.47, 3.15, 26.57], [3.36, 4.37, 37.67], [2.48, 6.84, 37.48], [1.64, 5.61, 35.47], [4.19, 5.6, 35.41], [3.35, 4.37, 33.23], [2.47, 6.85, 33.21], [1.64, 5.6, 31.02], [4.19, 5.6, 31.05], [3.36, 4.34, 28.79], [2.47, 6.85, 28.89], [1.64, 5.7, 26.71], [4.21, 5.61, 26.8]], "largest_force_eV_per_A": 0.075}, "notes_on_the_results": {"warnings": ["The crystals have begun to react or mix, and the values include that. These atoms have lost at least half of their shortest bonds to their own crystal, and are bonded to the other: 1 O of ScNbO₄ (from Nb to Ti)."]}, "run_times": ["structure search with the learned potential PET-MAD and D3 (96 atoms): 297 s on 16 vCPUs (AMD EPYC).", "r²SCAN+rVV10 potentials and edges of a bulk crystal in our DFT code (12 atoms): 5 s on 16 vCPUs (AMD EPYC).", "HSE06 band edges of a bulk crystal in our DFT code (12 atoms): 7 s on 16 vCPUs (AMD EPYC).", "r²SCAN+rVV10 relaxation of a slab in our DFT code, 3 runs (36 to 96 atoms): 40 to 265 s each on 16 vCPUs (AMD EPYC).", "r²SCAN+rVV10 single point of a slab in our DFT code, 3 runs (36 to 96 atoms): 28 to 133 s each on 16 vCPUs (AMD EPYC)."]}